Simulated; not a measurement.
{"formula": "NbVMo", "space_group": "Imma", "property": "orbital make-up of the electronic states", "method": {"name": "r²SCAN, with Löwdin's projections of the states", "program": "our DFT code", "known_error": "In our tests on 61 crystals, our DFT code and VASP agreed within 0.05 eV on a centre and 1 point on a share nine times in ten, but another choice of orbitals often changes a share by 10 to 60% of itself, and typically moves a centre by 0.1 eV, or by 0.3 for an early metal's d and 0.7 for a metal's p."}, "notes": ["Our DFT code projects the states on free atoms' orbitals, made orthogonal by Löwdin's method, and our own script averages over energy, so counts and shares are approximate.", "A shell's centre is the mean energy of the middle 80% of its filled states, over all its element's atoms, and its marks are the means around their 10% and 90% points. Its count includes its share of the bonds, so a formally empty shell has one too.", "Energies are from the Fermi level, and states are counted down to −17 eV. A shell may have gaps between its marks, so its centre is a mean and needn't be a level. Weight in a distant band can pull a mark far out, and the centre too.", "Densities of states are of both spins, and are converged to about 5%, except beside narrow peaks and in dips. Those at the Fermi level are averaged over about 0.1 eV, so beside a steep edge they take in its tail.", "The rest of the states lies in shells that aren't named, such as most elements' outer s, or in no orbital, as between the atoms. Most metals' empty p shells aren't projected on, so their neighbours' counts and shares take in part of that weight."], "structure": {"cell": {"a": 5.148, "b": 5.167, "c": 7.26}, "sites": [["Nb", "4e", 0, 0.25, 0.6254], ["V", "4a", 0, 0, 0], ["Mo", "4c", 0.25, 0.25, 0.25]], "relaxed_in": "r²SCAN", "starting_structure": "a guess, made by putting other elements into another crystal's structure, and relaxing or resizing it with learned potentials"}, "values": {"filled_shells": {"Nb 4d": {"electrons_per_atom": 4.1, "centre_eV": -1.95, "lower_mark_eV": -3.8, "upper_mark_eV": -0.7}, "V 3d": {"electrons_per_atom": 3.9, "centre_eV": -1.7, "lower_mark_eV": -3.6, "upper_mark_eV": -0.5}, "Mo 4d": {"electrons_per_atom": 5.3, "centre_eV": -2.5, "lower_mark_eV": -4.1, "upper_mark_eV": -1.0}}, "states_at_the_fermi_level_per_eV_per_atom": 0.46, "mean_states_per_eV_per_atom_in_ranges_from_the_fermi_level": {"−1.5 to 0 eV": 1.18, "−0.3 to 0 eV": 0.44, "0 to 0.3 eV": 0.53, "0 to 1.5 eV": 1.03}, "shares_at_the_fermi_level_percent": {"V 3d": 43, "Nb 4d": 25, "Mo 4d": 22, "the rest": 10}, "states_at_the_fermi_level_per_eV_per_atom_of_its_element": {"Nb 4d": 0.35, "V 3d": 0.59, "Mo 4d": 0.3}}, "ground_state": {"method": "r²SCAN", "program": "our DFT code", "energy_above_hull_meV_per_atom": 38, "magnetic_order": "none"}, "notes_on_the_results": {"notes": ["Within 1.5 eV of the Fermi level the density of states, per eV and atom and averaged over about 0.1 eV, is highest (1.89) at −1.40 eV. It stays above half of that from −2.58 to −0.48 eV, which reaches beyond those 1.5 eV. Within 1.5 eV of the Fermi level it is lowest (0.45) at −0.15 eV."]}, "run_times": {"this_property": ["Our DFT code, r²SCAN single point with density of states (6 atoms, 10×10×10 k-mesh, 18×18×18 k-mesh for the density of states): 30 s on 16 vCPUs (Intel Xeon)."]}}